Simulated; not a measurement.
{"series": "Adsorption of oxidants on Si(100)-(2×1), with one Cl on each dimer atom", "what_changes": "the oxidant", "about": "These values are gathered from the members' own records, and the series may have further members that aren't given here. A pair of members is compared in the methods that have both. The methods disagree on it if two put it in opposite orders, each by more than any stated margin, and it's otherwise too close to tell if one is within that margin. Signs are counted likewise. A percentage is null where the mean size is within the margin. Agreement between methods doesn't show that they're right.", "quantities": [{"quantity": "adsorption energy, in eV", "methods_and_checks": ["Plane-wave PAW DFT, with one adsorbate in a periodic slab's cell. A learned potential proposed the poses, r²SCAN+rVV10 relaxed the best, and the other functionals took its lowest structure, which they relaxed again on metals and left as it was elsewhere, so another form may be lower in them. Each value is for the lowest structure found in which the adsorbate stays whole, counted from the clean slab and the free adsorbate, and is negative for binding. A member that reacted in every start, or in effect in its lowest structure, is missing. Reactions weren't searched for and no barrier was calculated, so a member with no remark on a lower product may be only metastable too. Members can also differ in their cell, as each one's coverage shows, and unlike surfaces in their slab's thickness and in how fully they're ended."], "members": [{"member": "H2O", "note": "0.8 per nm²; hydrogen-bonded, reaching below the outermost atoms; its class is unchecked against measurements", "r²SCAN+rVV10": -0.39, "rev-vdW-DF2": -0.32, "RPBE-D3": -0.2, "HSE06-D3": -0.32, "ωB97M-V": -0.44}, {"member": "H2O2", "note": "0.8 per nm²; hydrogen-bonded, reaching below the outermost atoms; the search also met a lower product of a reaction, at -5.64 eV in r²SCAN+rVV10; its class is unchecked against measurements", "r²SCAN+rVV10": -0.26, "rev-vdW-DF2": -0.17, "RPBE-D3": 0.08, "HSE06-D3": -0.1, "ωB97M-V": -0.34}, {"member": "N2O", "note": "0.8 per nm²; no bond to the surface; the search also met a lower product of a reaction, at -4.78 eV in r²SCAN+rVV10; its class is unchecked against measurements", "r²SCAN+rVV10": -0.15, "rev-vdW-DF2": -0.12, "RPBE-D3": -0.12, "HSE06-D3": -0.15, "ωB97M-V": -0.16}, {"member": "CO2", "note": "0.8 per nm²; no bond to the surface; its class is unchecked against measurements", "r²SCAN+rVV10": -0.15, "rev-vdW-DF2": -0.12, "RPBE-D3": -0.12, "HSE06-D3": -0.15, "ωB97M-V": -0.15}], "agreement": {"margin": 0.05, "all methods": {"on_each_member's_sign": {"agree": 3, "disagree": 1}, "on_each_pair's_order": {"agree": 3, "disagree": 2, "too_close_to_tell": 1}}, "rev-vdW-DF2 against r²SCAN+rVV10": {"on_each_member's_sign": {"agree": 4, "disagree": 0}, "on_each_pair's_order": {"agree": 3, "disagree": 0, "too_close_to_tell": 3}, "mean_difference": 0.055, "mean_absolute_difference_as_percent_of_the_mean_size": 23.2, "mean_absolute_difference_in_changes_between_members_as_percent_of_their_mean_size": 26.5}, "RPBE-D3 against r²SCAN+rVV10": {"on_each_member's_sign": {"agree": 3, "disagree": 1}, "on_each_pair's_order": {"agree": 3, "disagree": 2, "too_close_to_tell": 1}, "mean_difference": 0.148, "mean_absolute_difference_as_percent_of_the_mean_size": 62.1, "mean_absolute_difference_in_changes_between_members_as_percent_of_their_mean_size": 131.3}, "HSE06-D3 against r²SCAN+rVV10": {"on_each_member's_sign": {"agree": 4, "disagree": 0}, "on_each_pair's_order": {"agree": 3, "disagree": 0, "too_close_to_tell": 3}, "mean_difference": 0.0575, "mean_absolute_difference_as_percent_of_the_mean_size": 24.2, "mean_absolute_difference_in_changes_between_members_as_percent_of_their_mean_size": 66.3}, "ωB97M-V against r²SCAN+rVV10": {"on_each_member's_sign": {"agree": 4, "disagree": 0}, "on_each_pair's_order": {"agree": 5, "disagree": 0, "too_close_to_tell": 1}, "mean_difference": -0.035, "mean_absolute_difference_as_percent_of_the_mean_size": 14.7, "mean_absolute_difference_in_changes_between_members_as_percent_of_their_mean_size": 33.7}}}]}